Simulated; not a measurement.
{"formula": "SrTiSi3O9", "space_group": "P-6c2", "property": "surface energy and band edges", "of": {"face": "(1 0 -1 2)", "terminations": ["O, with O at 1.04 Å and O at 1.39 Å beneath it as cut", "O, with Si at 1.54 Å beneath it as cut"]}, "method": {"name": "r²SCAN on a slab, with HSE06 for the band edges that are marked so", "program": "dft", "known_error": "We haven't tested such a face's values against measurement."}, "notes": ["The cut isn't flat, but goes round some atoms.", "The slab's two sides differ, so its energy and stress are their means, and any pair of numbers is in the order of the terminations.", "The slab is bare and stoichiometric. A learned potential (PET-OMat) chose its cut and starting positions, from which r²SCAN relaxed it, with its middle held. A reconstruction may have been missed.", "The remaining notes are on the crystal's structure and ground state.", "In a wide-gap oxide of Ti, V, Nb, Ta, Mo or W, the gap in r²SCAN is typically 0 to 15% below the measured edge of absorption, by our tests."], "caution": "Some of these results are doubtful; see the notes after them.", "structure": {"cell": {"a": 6.515, "c": 9.82}, "sites": [["Sr", "2a", 0, 0, 0], ["Ti", "2c", "1/3", "2/3", 0], ["Si", "6k", 0.4383, 0.0429, 0.25], ["O", "6k", 0.4104, 0.2791, 0.25], ["O", "12l", 0.0978, 0.4086, 0.1124]], "relaxed_in": "r²SCAN", "starting_structure": "a guess, made by putting other elements into a known structure and scaling its cell", "slab": {"atoms": 140, "thickness_A": 18.5, "surface_cell": {"a": 6.52, "b": 14.96, "gamma": 90.0}}}, "values": {"mean_surface_energy_J_per_m2": 1.32, "ionisation_energy_eV": null, "electron_affinity_eV": null, "mean_tensile_surface_stress_averaged_over_directions_N_per_m": 0.3, "outer_atoms_move_out_from_slab_middle_A": [{"O": -0.1}, {"O": -0.12}]}, "ground_state": {"method": "r²SCAN", "program": "dft", "energy_above_hull_meV_per_atom": 8, "magnetic_order": "none"}, "notes_on_the_results": {"notes": ["Once relaxed, the slab seems to have an electric field inside, which tilts its levels from one face to the other. So its levels are unreliable, and aren't given as values.", "Relaxing moves Sr atoms by up to 1.9 Å, so the values are of a face that has rearranged, and may no longer end as it was cut.", "The slab has a gap of at most 0.2 eV, because its faces have states of their own or charge passes between them. Moments or a larger reconstruction could widen the gap and lower the energy.", "The cut breaks 6.2 Sr–O (2.65 Å) and 6.2 Ti–O (1.95 Å) bonds per nm², besides 3.1 Sr–O (3.41 Å) contacts, for the two new faces together."]}, "run_times": {"this_property": ["The learned potential PET-OMat, first guess at the structure, which DFT may not use (28 atoms): 9 s on 4 vCPUs (AMD EPYC).", "The learned potential PET-OMat, screening and relaxations of candidate slabs, 6 runs: from 2.3 min (at most 128 atoms, 1 face) to 12 min (at most 128 atoms, 9 faces) on 16 vCPUs (Intel Xeon), summing to 31 min.", "r²SCAN single point, 23 runs: from 8 s (56 atoms, 24 k-points) to 11 min (140 atoms, 36 k-points, cell with vacuum) on 16 vCPUs, summing to 68 min.", "r²SCAN single point, 5 runs (28 atoms): from 41 s (48 k-points) to 91 s (56 k-points) on 4 vCPUs (Intel Xeon), summing to 5.0 min.", "r²SCAN relaxation in a fixed cell, 6 runs (cell with vacuum): from 79 s (84 atoms, 6 k-points, 16 steps) to 8.2 min (140 atoms, 8 k-points, 8 steps) on 16 vCPUs, summing to 18 min.", "r²SCAN single point with band energies, 3 runs (bands at 14 k-points, cell with vacuum): from 7.5 min (140 atoms, 10 k-points) to 11 min (168 atoms, 6 k-points) on 16 vCPUs (Intel Xeon), summing to 27 min.", "r²SCAN single point with band energies, 2 runs (28 atoms, bands at 1 k-point): 20 s (18 k-points) and 25 s (48 k-points) on 4 vCPUs (Intel Xeon).", "HSE06 single point with band energies (28 atoms, 18 k-points, bands at 1 k-point): 15 s on 16 vCPUs (AMD EPYC).", "HSE06 single point, 3 runs (cell with vacuum): from 2.7 min (84 atoms, 6 k-points) to 11 min (112 atoms, 6 k-points) on 16 vCPUs, summing to 21 min.", "Together these used 44 vCPU-hours.", "These runs were for 6 cuts of its faces together."]}}